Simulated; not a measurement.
{"property": "nucleation of a metal on a surface: a small cluster, flat against heaped", "metal": "Cu", "atoms": 2, "substrate": "Si(110), with one H on each top Si atom", "series": ["Cu clusters on Si(110), with one H on each top Si atom, by the number of atoms", "Clusters of 2 atoms on Si(110), with one H on each top Si atom, by the metal", "Clusters of 2 Cu atoms, by the substrate"], "slab": "The slab was cut from the bulk crystal, with 5 atomic layers and an H-capped back. The lowest layer and its H are held. Its cell has 84 atoms.", "method": "Plane-wave PAW DFT, with a dipole correction, a 2×2 k-mesh shifted off Γ and 0.03 eV of Gaussian smearing, from which the energies are extrapolated to none. r²SCAN+rVV10 (cutoff 510 eV) chose the structures. PBEsol (510 eV) and rev-vdW-DF2 (510 eV) relaxed those again wherever they give a value, with no wider search. All are on r²SCAN+rVV10's lattice. HSE06+D3(BJ) (510 eV) gives single points on r²SCAN+rVV10's structures. In the DFT code each final energy had a search for lower electronic states with collinear spins, which doesn't try every magnetic order. There is no spin–orbit, zero-point or thermal term, and no vibrations were calculated. The free atom is in each method's lowest state, which needn't be the real atom's.", "search": "The learned potentials PET-MAD-S v1.6.0 and PET-OMat-S v1.0.0 (with D3) and a third one relaxed 350 random, grown and altered starts, and any that split or came within 4.3 Å of its periodic image was dropped. r²SCAN+rVV10 at 450 eV on a 1×1 k-mesh shifted off Γ began to relax 19 of their low structures, and went on with 7, of which 5 had the full settings. A potential also chose some of the relaxations' steps, but every structure here ends on DFT's own forces (at most 0.06 eV/Å, or 0.08 in the other relaxed methods).", "definitions": "A cluster is heaped if an atom sits on top of others, or stands over 1.2 Å above one and clearly further from the slab, so an upright one counts. Any other is called flat, and can be tilted, puckered or even three-dimensional. Either may be a saddle. One under which a bond of the slab has parted counts apart, as reacted. Reactions, alloying and defects weren't searched for. But for their difference, the energies are of the lower of flat and heaped, and a positive binding is a gain.", "known_errors": "This method missed our own marks against measurements. In r²SCAN+rVV10, dimers' binding on metals had a median error of 47% (0.09 eV; always guessing the measured median gives 34%), too strong in 6 of 14, with the right sign in 10 of 11 changes over 0.1 eV. Lone atoms' binding, nearly all on metals, had a median error of 26% (0.53 eV; always guessing the measured median gives 15%), too strong in 21 of 26, with the right sign in 48 of 62 changes over 0.1 eV. Whether the flat cluster of six is the lower gave the observed wetting in 50 of 59 pairs, and wrongly said 'wets' in 9 and 'does not wet' in 0, while guessing that metals alone are wetted gets 50. No nitride, silica or passivated face was among these. A search of twice the effort from another seed, on 25 random pairs of this sort, ended over 0.1 eV lower for 8 of 129 structures and as much higher for 1 (by at most 1.2 eV, or 11% of that one's binding against free atoms). It found 6 forms that the first hadn't, and missed 3. With a denser mesh (and a metal one layer thicker) or a wider sheet, the binding per atom of 12 clusters of four against free atoms moved by at most 0.09 eV (2%). Heaped less flat moved by at most 0.11 eV (10% of its mean size), but for one case whose new search missed the lowest heap, by 2.0 eV.", "doubts": ["Some of these results are doubtful; see the notes after them."], "energies_eV": {"heaped less flat, for the whole cluster (positive if flat is lower)": {"r²SCAN+rVV10": 0.36, "PBEsol": 0.46, "rev-vdW-DF2": 0.15, "HSE06+D3(BJ)": 0.19}, "binding per atom, against lone adatoms": {"r²SCAN+rVV10": 0.26, "PBEsol": 0.07, "rev-vdW-DF2": 0.43, "HSE06+D3(BJ)": 0.34}, "binding of the last atom, against a lone adatom": {"r²SCAN+rVV10": 0.52, "PBEsol": 0.14, "rev-vdW-DF2": 0.85, "HSE06+D3(BJ)": 0.69}, "energy per atom over the bulk metal": {"r²SCAN+rVV10": 2.09, "PBEsol": 1.87, "rev-vdW-DF2": 1.83}, "binding per atom, against free atoms": {"r²SCAN+rVV10": 2.05, "PBEsol": 2.21, "rev-vdW-DF2": 1.77, "HSE06+D3(BJ)": 1.63}}, "agreement_on_the_sign": {"heaped less flat, for the whole cluster (positive if flat is lower)": "all 4 methods agree", "binding per atom, against lone adatoms": "all 4 methods agree"}, "reacted_over_the_lowest_intact_in_r²SCAN+rVV10_eV": -1.35, "structures_in_r²SCAN+rVV10": {"surface_cell_ang": [[11.53, 0.0], [0.0, 10.87]], "flat": {"shape": "a line", "raised_atoms": 0, "distances_between_neighbours_ang": [2.22], "each_atom's_nearest_in_the_slab_ang": ["H 1.62, Si 2.30", "H 1.62, Si 2.30"], "heights_over_the_clean_slab's_highest_atom_but_H_ang": [1.85, 1.85], "largest_move_of_a_slab_atom_but_H_ang": 0.17, "bader_charge_e": 0.0, "atoms'_Hirshfeld_moments_muB": [0.0, 0.0], "moment_of_the_cell_muB": 0.0, "highest_filled_and_lowest_empty_level_on_the_mesh_from_the_vacuum_eV": [-4.79, -3.36], "binding_within_the_cluster_lifted_off_and_frozen_eV": 2.25, "binding_of_that_frozen_cluster_to_the_slab_eV": 1.85, "distance_to_its_periodic_image_ang": 9.3, "atoms_from_its_middle_ang": ["Cu -1.11 0.00 0.00", "Cu 1.11 0.00 0.00"], "nearest_slab_atoms_ang": ["H -2.58 0.07 -0.68", "H 2.58 0.07 -0.68", "Si -2.00 1.01 -1.86", "Si 2.01 1.01 -1.86", "H 0.00 -2.14 -0.65", "Si 0.00 2.24 -1.72", "H 0.00 3.15 -0.54"]}, "heaped": {"shape": "a line", "raised_atoms": 1, "distances_between_neighbours_ang": [2.21], "each_atom's_nearest_in_the_slab_ang": ["H 2.89", "H 1.64, Si 2.32, Si 2.55"], "heights_over_the_clean_slab's_highest_atom_but_H_ang": [3.56, 1.83], "largest_move_of_a_slab_atom_but_H_ang": 0.12, "atoms'_Hirshfeld_moments_muB": [0.0, 0.0], "moment_of_the_cell_muB": 0.0, "highest_filled_and_lowest_empty_level_on_the_mesh_from_the_vacuum_eV": [-4.91, -3.46], "binding_within_the_cluster_lifted_off_and_frozen_eV": 2.26, "binding_of_that_frozen_cluster_to_the_slab_eV": 1.48, "distance_to_its_periodic_image_ang": 10.3, "atoms_from_its_middle_ang": ["Cu 0.68 -0.10 0.86", "Cu -0.68 0.10 -0.86"], "nearest_slab_atoms_ang": ["H -2.05 0.68 -1.55", "Si -1.92 -0.34 -2.77", "Si 0.07 -1.62 -2.59", "H 2.12 0.66 -1.52", "H 0.06 -2.63 -1.50", "H 0.04 2.86 -1.48", "Si 2.00 -0.28 -2.67"]}, "reacted": {"shape": "a line", "distances_between_neighbours_ang": [2.29], "each_atom's_nearest_in_the_slab_ang": ["H 1.66, Si 2.22", "H 1.61, H 1.65, Si 2.30, Si 2.52"], "heights_over_the_clean_slab's_highest_atom_but_H_ang": [1.84, 1.65], "slab_bonds_parted": {"H–Si": 1}, "largest_move_of_a_slab_atom_but_H_ang": 0.19, "atoms'_Hirshfeld_moments_muB": [0.0, 0.0], "moment_of_the_cell_muB": 0.0, "highest_filled_and_lowest_empty_level_on_the_mesh_from_the_vacuum_eV": [-5.25, -3.3], "distance_to_its_periodic_image_ang": 8.8, "atoms_from_its_middle_ang": ["Cu -0.45 -1.05 0.09", "Cu 0.45 1.05 -0.09"], "nearest_slab_atoms_ang": ["H -0.33 0.28 1.08", "H 2.01 0.75 -0.55", "Si -0.27 -2.49 -1.59", "Si 1.80 1.64 -1.86", "Si -0.26 2.87 -1.67", "H -2.34 0.63 -0.55", "H -0.25 3.81 -0.50", "Si -2.20 1.53 -1.74"]}}, "states_in_HSE06+D3(BJ)": {"flat": {"moment_of_the_cell_muB": 0.0, "highest_filled_and_lowest_empty_level_on_the_mesh_from_the_vacuum_eV": [-4.77, -3.14]}, "heaped": {"moment_of_the_cell_muB": 0.0, "highest_filled_and_lowest_empty_level_on_the_mesh_from_the_vacuum_eV": [-5.15, -3.28]}, "clean slab": {"band_edges_from_the_vacuum_on_a_2x2_mesh_through_Gamma_eV": [-5.05, -3.4]}, "D3's_part_of_heaped_less_flat_which_can_jump_with_coordination_eV": 0.18}, "lone_adatom": {"binding_against_the_free_atom_eV": {"r²SCAN+rVV10": 1.79, "PBEsol": 2.14, "rev-vdW-DF2": 1.34, "HSE06+D3(BJ)": 1.29}, "in_r²SCAN+rVV10": {"each_atom's_nearest_in_the_slab_ang": ["H 1.83, Si 2.35, Si 2.49, Si 2.49, Si 2.57, Si 2.66"], "heights_over_the_clean_slab's_highest_atom_but_H_ang": [-0.05], "largest_move_of_a_slab_atom_but_H_ang": 0.14, "bader_charge_e": 0.13, "atoms'_Hirshfeld_moments_muB": [0.1], "moment_of_the_cell_muB": 1.0, "highest_filled_and_lowest_empty_level_on_the_mesh_from_the_vacuum_eV": [-3.62, -3.42]}}, "free_atom's_unpaired_electrons": {"r²SCAN+rVV10": 1.0, "PBEsol": 1.0, "rev-vdW-DF2": 1.0, "HSE06+D3(BJ)": 1.0}, "bulk_metal_cohesive_energy_eV": {"r²SCAN+rVV10": 4.14, "PBEsol": 4.08, "rev-vdW-DF2": 3.6}, "clean_slab_in_r²SCAN+rVV10": {"band_edges_from_the_vacuum_on_a_2x2_mesh_through_Gamma_eV": [-4.82, -3.58]}, "notes_on_the_results": {"doubts": ["With 2 Cu a reacted structure lies lower in r²SCAN+rVV10, so the intact ones that the energies use are only metastable."]}, "run_times": ["relaxations with a learned potential, and not DFT, 6 runs (85 to 86 atoms): 1 to 9 s each on one shared H100.", "search for a cluster's structures on the learned potential PET-MAD-S v1.6.0, 2 runs (85 to 86 atoms): 377 to 458 s each on 8 vCPUs (AMD EPYC, Intel Xeon).", "search for a cluster's structures on the learned potential PET-OMat-S v1.0.0, 2 runs (85 to 86 atoms): 239 to 305 s each on 8 vCPUs (AMD EPYC).", "r²SCAN+rVV10 points of a first look at a cluster, in the DFT code, 11 runs (85 to 86 atoms): 76 to 176 s each on 8 vCPUs (AMD EPYC, AMD EPYC 9755, Intel Xeon).", "r²SCAN+rVV10 points of a first look at a cluster (first steps chosen on PET-MAD-S v1.6.0, corrected to them), in the DFT code, 9 runs (85 to 86 atoms): 103 to 222 s each on 8 vCPUs (AMD EPYC, AMD EPYC 9755, Intel Xeon).", "r²SCAN+rVV10 points of a first look at a cluster (first steps chosen on PET-OMat-S v1.0.0, corrected to them), in the DFT code, 7 runs (85 to 86 atoms): 117 to 192 s each on 8 vCPUs (AMD EPYC 9755, Intel Xeon).", "r²SCAN+rVV10 points that relax a cluster, in the DFT code, 3 runs (85 to 86 atoms): 43 to 306 s each on 8 vCPUs (AMD EPYC, Intel Xeon).", "r²SCAN+rVV10 points that relax a cluster (first steps chosen on PET-MAD-S v1.6.0, corrected to them), in the DFT code, 2 runs (85 to 86 atoms): 68 to 113 s each on 8 vCPUs (AMD EPYC, AMD EPYC 9755).", "r²SCAN+rVV10 points that relax a cluster (first steps chosen on PET-OMat-S v1.0.0, corrected to them), in the DFT code, 3 runs (85 to 86 atoms): 43 to 154 s each on 8 vCPUs (AMD EPYC, AMD EPYC 9755).", "r²SCAN+rVV10 points that relax a cluster, with the search for lower states (first steps chosen on PET-OMat-S v1.0.0, corrected to them), in the DFT code, 3 runs (85 to 86 atoms): 136 to 410 s each on 16 vCPUs (AMD EPYC, Intel Xeon).", "r²SCAN+rVV10 points that relax a cluster, with the search for lower states, in the DFT code, 2 runs (86 atoms): 152 to 308 s each on 16 vCPUs (AMD EPYC, Intel Xeon).", "r²SCAN+rVV10 points that relax a cluster, with the search for lower states (first steps chosen on PET-MAD-S v1.6.0, corrected to them), in the DFT code, 2 runs (85 to 86 atoms): 180 to 216 s each on 16 vCPUs (AMD EPYC).", "PBEsol points that relax a cluster, with the search for lower states (first steps chosen on PET-OMat-S v1.0.0, corrected to them), in the DFT code (86 atoms): 75 s on 16 vCPUs (AMD EPYC).", "rev-vdW-DF2 points that relax a cluster, with the search for lower states (first steps chosen on PET-OMat-S v1.0.0, corrected to them), in the DFT code (86 atoms): 88 s on 16 vCPUs (Intel Xeon).", "HSE06+D3(BJ) single point of a cluster on its slab, with the search for lower states, in the DFT code, 3 runs (85 to 86 atoms): 30 to 37 s each on one H100.", "r²SCAN+rVV10 single points of a cluster lifted off its slab, with the search for lower states, in the DFT code, 2 runs (2 atoms): 39 to 63 s each on 8 vCPUs (AMD EPYC 9755).", "PBEsol points that relax a cluster, with the search for lower states, in the DFT code (86 atoms): 97 s on 16 vCPUs (Intel Xeon 6975P-C).", "rev-vdW-DF2 points that relax a cluster, with the search for lower states, in the DFT code (86 atoms): 181 s on 16 vCPUs (Intel Xeon 6975P-C).", "r²SCAN+rVV10 relaxation of a clean slab (84 atoms): 176 s on 16 vCPUs (AMD EPYC 9755).", "test of whether clusters break a slab's bonds, on the learned potential PET-MAD-S v1.6.0 (88 atoms): 140 s on 4 vCPUs (Intel Xeon).", "test of whether clusters break a slab's bonds, on the learned potential PET-OMat-S v1.0.0 (88 atoms): 104 s on 4 vCPUs (Intel Xeon).", "drawing of a cluster's random starts, 14 runs (85 to 90 atoms): 2 to 4 s each on 4 vCPUs (AMD EPYC, Intel Xeon).", "PBEsol relaxation of a clean slab, 2 runs (84 atoms): 14 to 69 s each on 16 vCPUs (Intel Xeon, Intel Xeon 6975P-C).", "PBEsol points that relax a cluster, with the search for lower states (first steps chosen on PET-MAD-S v1.6.0, corrected to them), in the DFT code (85 atoms): 165 s on 16 vCPUs (Intel Xeon Platinum 8488C).", "rev-vdW-DF2 relaxation of a clean slab, 2 runs (84 atoms): 18 to 80 s each on 16 vCPUs (AMD EPYC).", "rev-vdW-DF2 points that relax a cluster, with the search for lower states (first steps chosen on PET-MAD-S v1.6.0, corrected to them), in the DFT code (85 atoms): 235 s on 16 vCPUs (Intel Xeon).", "r²SCAN+rVV10 single point of a clean slab, with the search for lower states, in the DFT code (84 atoms): 144 s on 16 vCPUs (AMD EPYC 9755).", "r²SCAN+rVV10 states of a free atom in the DFT code (1 atoms): 30 s on 8 vCPUs (AMD EPYC).", "r²SCAN+rVV10 relaxation of a bulk metal in the DFT code (1 atoms): 10 s on 8 vCPUs (AMD EPYC).", "r²SCAN+rVV10 single point of a clean slab, for its band edges, in the DFT code (84 atoms): 19 s on 32 vCPUs (AMD EPYC).", "PBEsol single point of a clean slab, with the search for lower states, in the DFT code (84 atoms): 36 s on 16 vCPUs (AMD EPYC).", "PBEsol states of a free atom in the DFT code (1 atoms): 11 s on 8 vCPUs (AMD EPYC).", "PBEsol relaxation of a bulk metal in the DFT code (1 atoms): 8 s on 8 vCPUs (AMD EPYC).", "rev-vdW-DF2 single point of a clean slab, with the search for lower states, in the DFT code (84 atoms): 111 s on 16 vCPUs (Intel Xeon).", "rev-vdW-DF2 states of a free atom in the DFT code (1 atoms): 20 s on 8 vCPUs (AMD EPYC).", "rev-vdW-DF2 relaxation of a bulk metal in the DFT code (1 atoms): 8 s on 8 vCPUs (AMD EPYC).", "HSE06+D3(BJ) single point of a clean slab, with the search for lower states, in the DFT code (84 atoms): 672 s on 32 vCPUs (AMD EPYC).", "HSE06+D3(BJ) states of a free atom in the DFT code (1 atoms): 29 s on 8 vCPUs (AMD EPYC).", "HSE06+D3(BJ) single point of a clean slab, for its band edges, in the DFT code (84 atoms): 44 s on 32 vCPUs (AMD EPYC 9755)."]}